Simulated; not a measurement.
{"property": "ideal shear strength", "host": "C", "host_structure": "graphitic", "load": "shear on (0 0 0 1) along [2 -1 -1 0]", "series": ["Ideal strengths of graphitic C", "The ideal strength of graphitic crystals in shear on (0 0 0 1) along [2 -1 -1 0]"], "definition": "The crystal's (0 0 0 1) planes, whose normal is z, are sheared evenly towards [2 -1 -1 0], which is x, with its atoms and the other five stresses relaxed. The ideal strength is the first peak of the true stress against the engineering strain, along a path that keeps the cell's periodicity and the symmetry that the load leaves. It is an upper bound for a crystal with no defects, and real ones usually fail far below it.", "method": "r²SCAN+rVV10, rev-vdW-DF2 and optB88-vdW each relaxed the crystal and followed its own path, in VASP 6.6.1 (a patched build), in a cell of 4 atoms with 6,561 k-points and Methfessel–Paxton smearing of 0.2 eV. All values are from plane waves to 600 eV and the PAW dataset C_GW_new. Stresses were corrected for the basis's Pulay stress. An optimiser of ours relaxed whatever the load's symmetry leaves free, until what was left should change the stress by about 1% or 0.02 GPa, though a point, even the peak, can be some 6% high where the crystal is about to give way. The highest point was then nudged, within that symmetry, and relaxed again more tightly. A fall of under 2% or 0.12 GPa isn't counted as a peak. The peak is the highest calculated point, so its strain can be off by half a step, and its stress can be about 2% low. The runs had no spin. r²SCAN+rVV10's path was tested near its highest stress, and further back if it was unstable there. The test took the phonons by finite displacements (Phonopy), at the 8 wavevectors of a supercell of 32 atoms with 240 k-points, and long waves in every direction from the elastic constants under that stress. It misses instabilities at other wavevectors, and any that has healed by that strain. Wavevectors are in the conventional cell's reciprocal vectors. There is no spin–orbit coupling, zero-point motion or temperature.", "known_errors": "On the cases calculated so far, the main method missed its check against published measurements, most of them taken from abstracts or at second hand: a crystal's lowest limit in shear differed from the stress at an indenter's first pop-in by 38% (1.9 GPa) at the median of 22 crystals, and was the higher in 12, and the order was right in 83% of the pairs whose measurements differ by over 30%. In a sample of cases, a finer k-mesh with less smearing moved most peaks by under 1%, but several metals' by up to 7%. Where a curve pauses, the mesh can also decide whether that pause counts as the first peak, and so change the value severalfold. Single points in a second code, our DFT code, on the same structures gave most peak stresses within 2%, and all over 1 GPa within 6%. A metal's first slope is less certain than its peak. ", "doubts": ["Some of these results are doubtful; see the notes after them."], "peak_stress_GPa": {"r2SCAN+rVV10": 0.26, "rev-vdW-DF2": 0.25, "optB88-vdW": 0.22}, "agreement": "The methods span 0.04 GPa, or 16% of their mean size.", "strain_at_the_peak_percent": {"r2SCAN+rVV10": 8.8, "rev-vdW-DF2": 8.8, "optB88-vdW": 8.8}, "how_the_path_ends": {"r2SCAN+rVV10, rev-vdW-DF2 and optB88-vdW": "The stress passes through a smooth peak."}, "earlier_instability": "In r²SCAN+rVV10 no tested phonon or long wave is clearly unstable at a strain of 8.8%, where the stress is 100% of its highest.", "peak_stress_over_modulus_under_this_load_r2SCAN+rVV10": 0.058, "unstrained_crystal": {"space_group": "P6_3/mmc (194)", "conventional_cell_to_which_the_indices_refer": {"r2SCAN+rVV10": {"a_ang": 2.455, "c_ang": 6.667, "gamma": 120.0}, "rev-vdW-DF2": {"a_ang": 2.465, "c_ang": 6.653, "gamma": 120.0}, "optB88-vdW": {"a_ang": 2.466, "c_ang": 6.709, "gamma": 120.0}}, "modulus_under_this_load_from_the_elastic_constants_r2SCAN+rVV10_GPa": 4.5, "the_same_from_a_parabola_through_the_path's_first_three_points_r2SCAN+rVV10_GPa": 4.5, "structure_r2SCAN+rVV10": {"cell_ang": [[2.455, 0.0, 0.0], [-1.228, 2.126, 0.0], [0.0, 0.0, 6.667]], "atoms_ang": ["C 0.000 0.000 1.667", "C 0.000 0.000 5.000", "C 0.000 1.417 1.667", "C 1.228 0.709 5.000"]}}, "path_r2SCAN+rVV10": {"columns": ["strain_percent", "stress_GPa", "energy_meV_per_atom", "volume_change_percent", "strain_along_z_percent", "the_C–C_bond_that_stretches_most_ang", "space_between_layers_ang"], "rows": ["0.0 | 0.0 | 0.0 | 0.0 | 0.0 | 1.417 | 3.333", "1.4 | 0.06 | 0.0 | 0.0 | 0.0 | 1.417 | 3.333", "3.5 | 0.15 | 0.1 | 0.1 | 0.1 | 1.417 | 3.336", "7.0 | 0.25 | 0.5 | 0.3 | 0.3 | 1.417 | 3.342", "8.8 | 0.26 | 0.8 | 0.4 | 0.4 | 1.417 | 3.346", "10.5 | 0.26 | 1.0 | 0.5 | 0.5 | 1.417 | 3.351", "14.0 | 0.17 | 1.5 | 0.7 | 0.7 | 1.418 | 3.358", "17.5 | 0.05 | 1.7 | 0.8 | 0.8 | 1.418 | 3.361"]}, "tests_of_stability_r2SCAN+rVV10": {"columns": ["strain_percent", "lowest_phonon", "stiffness_of_the_softest_long_wave_GPa"], "rows": ["8.8 | 0.96 THz at Γ | -0.1"]}, "path_rev-vdW-DF2_strain_percent_and_stress_GPa": "0.0 0.0; 1.4 0.06; 3.5 0.14; 7.0 0.23; 8.8 0.25; 10.5 0.24; 14.0 0.17; 17.5 0.04", "path_optB88-vdW_strain_percent_and_stress_GPa": "0.0 0.0; 1.4 0.05; 3.5 0.12; 7.0 0.2; 8.8 0.22; 9.6 0.22; 10.5 0.21; 14.0 0.15; 17.5 0.04", "at_the_highest_stress_r2SCAN+rVV10": {"space_group": "C2/c (15)", "stresses_xx_yy_zz_yz_xz_xy_GPa_tension_positive": [0.0, 0.0, 0.0, 0.0, 0.26, 0.0], "bonds_in_the_cell_with_their_lengths_unstrained_and_here_ang": ["6 C–C: 1.42 to 1.42"], "structure": {"cell_ang": [[2.455, 0.0, 0.0], [-1.227, 2.126, 0.0], [0.583, 0.0, 6.692]], "atoms_ang": ["C 0.146 -0.051 1.673", "C 0.438 0.051 5.019", "C 0.146 1.367 1.673", "C 1.665 0.759 5.019"]}}, "notes_on_the_results": {"doubts": ["The peak in r²SCAN+rVV10, rev-vdW-DF2 and optB88-vdW is under 1.5 GPa. The k-mesh can move a metal's stress by a few tenths of a GPa, so it is rough."]}, "run_times": ["r²SCAN+rVV10 relaxation of the crystal, in VASP (4 atoms): 260 s on 16 vCPUs (AMD EPYC).", "r²SCAN+rVV10 relaxations along the path, in VASP, 2 runs (4 atoms): 983 to 1,209 s each on 16 vCPUs (Intel Xeon).", "r²SCAN+rVV10 phonons and stiffness of the unstrained crystal, in VASP (32 atoms): 1,464 s on 32 vCPUs (AMD EPYC).", "r²SCAN+rVV10 phonons and stiffness of the strained crystal, in VASP (32 atoms): 2,505 s on 32 vCPUs (Intel Xeon).", "rev-vdW-DF2 relaxation of the crystal, in VASP (4 atoms): 68 s on 16 vCPUs (AMD EPYC).", "rev-vdW-DF2 relaxations along the path, in VASP (4 atoms): 822 s on 16 vCPUs (AMD EPYC).", "optB88-vdW relaxation of the crystal, in VASP (4 atoms): 70 s on 16 vCPUs (AMD EPYC).", "optB88-vdW relaxations along the path, in VASP (4 atoms): 943 s on 16 vCPUs (AMD EPYC)."]}